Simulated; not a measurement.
{"property": "binding of a point defect to a dislocation", "host": "Ta", "host_structure": "bcc", "dislocation": "⟨100⟩ edge dislocation", "burgers_vector": "⟨100⟩, 3.28 Å long", "line": "⟨011⟩", "glide_plane": "{011}", "defect": "interstitial C", "series": ["Interstitials at the ⟨100⟩ edge dislocation in Ta, by defect", "Interstitial C at the dislocations of Ta, by dislocation", "Interstitial C at the ⟨100⟩ edge dislocation in bcc elements, by host"], "definition": "The defect's energy in the perfect crystal less that at its best place found at the core, each over the same cell without it, so that a positive value means attraction. The defect is defined by the atoms added and removed, and may take any shape.", "cell": "A periodic cell of 408 atoms, 9.3 Å long along the line, has two straight dislocations of opposite sign. Each lies 19 Å from the nearest other, and the cell was strained to cancel its mean normal stresses across the line, which leaves shear stresses of up to 0.1 GPa. One dislocation takes the defect.", "method": "Plane-wave PAW DFT in our DFT code, at 0 K, with no vibrations or spin–orbit coupling. Every run has a cutoff of 330 eV (the middle of its fade, and below the program's default for many elements), with our DFT code's larger frozen core for Ta, and Gaussian smearing of 0.25 eV. PBEsol relaxed the structures, at its own lattice. The values in r²SCAN and RPBE are single points on those, scaled to each one's own volume. Each supercell's energy follows our DFT code's search for lower electronic states, magnetic ones included. The reference is a perfect supercell of 252 atoms with the same length along the line. Forces are under 0.02 eV/Å, with the atoms over 11 Å across the line from the defect held, on a 1×1×2 k-mesh that is shifted by a quarter step. Half-shifted meshes of 2×2×7 and 3×3×7 in the two cells, run from the same moments with no new search, change PBEsol's binding by +0.05 eV, which is added to each method's value. They also decide between places within 0.08 eV.", "search": "At the core the learned potential PET-MAD made 88 relaxations, from unlike hollows and other places and from random leaps. DFT relaxed 4 structures: the lowest of those. The perfect crystal was searched likewise, with 1 in DFT.", "known_errors": "This kind of calculation narrowly missed its check against measurements. r²SCAN gave 9 of 13 bindings within a factor of 1.5 (median error 18%), while H in Al, N in Fe, O in Ta and Ag in Al were 36 to 70% too weak. Differences between like cases had 13 of 16 signs right, but a median error of 53%, where 50% was allowed. That covers only the hosts Al, Fe, Ni, Cu, Ag, Ta and W. In a test with embedded-atom potentials, this cell bound a vacancy 25% more strongly in W and 1% more strongly in Fe than a cell over twice as wide. In 5 DFT repeats, a line at least half as long again changed the binding by 0.015 eV (3%) on average. In 11 random cases, a search twice as wide and from another seed changed none by over 0.03 eV (3%). On nine bindings in Al, Cu, Mo and W, eight of them in smaller cells, r²SCAN in VASP differed by 0.012 eV (2%) on average, and by at most 0.035 eV (9%). On 27 in Al, Nb and Ta it differed by 0.029 eV (4%) on average, and most for Fe, whose moments differed too: by 0.12 eV (14%) in Ta, and by 0.23 eV in Nb, where our DFT code found no binding. In 58 tests of r²SCAN, PBEsol and RPBE on small cells, these settings gave forces within 0.5% of those at 600 eV with the default cores.", "binding_energy_eV": {"PBEsol": 1.03, "r²SCAN": 0.94, "RPBE": 0.81}, "agreement": "All find attraction. They span 0.22 eV, or 24% of their mean size.", "by_place": {"about": "PBEsol's binding at each unlike place that it relaxed, on the relaxations' mesh, plus the finer meshes' change of the best place's binding. So the other rows can be 0.1 eV off.", "columns": ["x from the core's middle (Å)", "y", "the clean site's volume (% over the crystal's)", "nearest atoms", "binding (eV)"], "rows": [[0.4, 1.2, 12.6, "7 Ta at 2.18–2.42 Å", 1.03], [2.5, 1.6, 7.2, "6 Ta at 2.16–2.24 Å", 0.81], [-1.4, 3.7, 7.8, "6 Ta at 2.11–2.24 Å", 0.81], [-3.2, 3.9, 4.0, "6 Ta at 2.12–2.23 Å", 0.78]]}, "structures_in_PBEsol": {"about": "Of the main states. Atoms are given in Å from the guest, with z along the line, and at the core y normal to {011}. The crystal's nearest neighbours are 2.84 Å apart. An interstitial's clean site is the six nearest atoms of the clean cell. A Löwdin charge depends on its basis, and suits only a comparison of the two places.", "clean_core": {"atoms_unlike_the_crystal's_by_common_neighbour_analysis_in_4.64_ang_of_line": {"other": 10}}, "at_the_core": {"ang_from_the_core's_middle": 1.3, "side": "away from the extra half-plane (stretched)", "clean_site's_Voronoi_volume_percent_over_the_crystal's": 12.6, "nearest_atoms": "7 Ta at 2.18–2.42 Å", "host_atoms_that_moved_over_0.3_bonds": 0, "Lowdin_charge_e": -0.7, "moment_added_to_the_cell_muB": 0.0, "atoms": ["C 0.00 0.00 0.00", "Ta 0.01 0.18 2.17", "Ta 0.01 0.18 -2.17", "Ta 2.28 0.47 0.00", "Ta -2.27 0.49 0.00", "Ta 0.01 2.37 0.00", "Ta 1.31 -2.02 0.00", "Ta -1.34 -2.01 0.00", "Ta -0.02 -2.49 2.37", "Ta -0.02 -2.49 -2.37", "Ta -1.76 2.47 -2.34", "Ta -1.76 2.47 2.34", "Ta 1.79 2.47 2.34", "Ta 1.79 2.47 -2.34", "Ta 2.79 -1.86 2.31", "Ta 2.79 -1.86 -2.31", "Ta -2.82 -1.85 2.31", "Ta -2.82 -1.85 -2.31"]}, "in_the_perfect_crystal": {"nearest_atoms": "6 Ta at 2.05–2.21 Å", "host_atoms_that_moved_over_0.3_bonds": 0, "Lowdin_charge_e": -0.66, "moment_added_to_the_cell_muB": 0.0, "atoms": ["C 0.00 0.00 0.00", "Ta 0.00 1.45 -1.45", "Ta 0.00 -1.45 1.45", "Ta -1.56 1.11 1.09", "Ta 1.56 -1.11 -1.09", "Ta -1.56 -1.11 -1.10", "Ta 1.57 1.11 1.10", "Ta 0.00 -1.15 -3.46", "Ta 0.00 1.15 3.46", "Ta 0.00 3.50 1.11", "Ta 0.00 -3.50 -1.11", "Ta -3.28 -1.18 1.18", "Ta -3.28 1.18 -1.19", "Ta 3.28 1.18 -1.18", "Ta 3.28 -1.18 1.19", "Ta 1.69 1.18 -3.57", "Ta -1.69 -1.18 3.57", "Ta -1.69 1.18 -3.57", "Ta 1.69 -1.19 3.57", "Ta -1.69 3.57 -1.20", "Ta 1.69 3.57 -1.20", "Ta -1.69 -3.58 1.20", "Ta 1.69 -3.57 1.21"]}}, "run_times": ["PBEsol relaxation of the host alone in the dipole's cell, with a search for lower electronic states, in our DFT code (408 atoms): 94 s on one H100.", "a search of a defect's sites and shapes, with the learned potential PET-MAD, 2 runs (252 to 408 atoms): 193 to 365 s each on 16 vCPUs (AMD EPYC, Intel Xeon).", "PBEsol relaxation of the defect in the dipole's cell, with a search for lower electronic states, in our DFT code, 4 runs (409 atoms): 90 to 101 s each on one H100.", "PBEsol single point of the host alone in the dipole's cell, on a finer mesh, in our DFT code (408 atoms): 31 s on one H100.", "PBEsol single point of the defect in the dipole's cell, on a finer mesh, in our DFT code (409 atoms): 33 s on one H100.", "r²SCAN single point of the defect in the dipole's cell, with a search for lower electronic states, in our DFT code (409 atoms): 141 s on one H100.", "r²SCAN single point of the host alone in the dipole's cell, with a search for lower electronic states, in our DFT code (408 atoms): 131 s on one H100.", "RPBE single point of the defect in the dipole's cell, with a search for lower electronic states, in our DFT code (409 atoms): 71 s on one H100.", "RPBE single point of the host alone in the dipole's cell, with a search for lower electronic states, in our DFT code (408 atoms): 87 s on one H100.", "PBEsol relaxation of the host alone in the perfect supercell, with a search for lower electronic states, in our DFT code (252 atoms): 33 s on one H100.", "PBEsol relaxation of the defect in the perfect supercell, with a search for lower electronic states, in our DFT code (253 atoms): 39 s on one H100.", "PBEsol single point of the host alone in the perfect supercell, on a finer mesh, in our DFT code (252 atoms): 27 s on one H100.", "PBEsol single point of the defect in the perfect supercell, on a finer mesh, in our DFT code (253 atoms): 28 s on one H100.", "r²SCAN single point of the defect in the perfect supercell, with a search for lower electronic states, in our DFT code (253 atoms): 54 s on one H100.", "r²SCAN single point of the host alone in the perfect supercell, with a search for lower electronic states, in our DFT code (252 atoms): 57 s on one H100.", "RPBE single point of the defect in the perfect supercell, with a search for lower electronic states, in our DFT code (253 atoms): 31 s on one H100.", "RPBE single point of the host alone in the perfect supercell, with a search for lower electronic states, in our DFT code (252 atoms): 38 s on one H100."]}